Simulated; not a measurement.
{"reaction": "ZrCl4 + HCOOH → Zr(HCOO)Cl3 + HCl", "what": "Protolysis in the gas: the HCOO of HCOOH takes the place of Cl on Zr, and that leaves with its H.", "abbreviations": {"HCOO": "formate"}, "about": "One reaction of two uncharged molecules in the gas. The first is a precursor for atomic layer or chemical vapour deposition, a fragment of one or the product of its earlier exchanges, and the other a co-reactant, etchant, by-product or radical that it may meet. Such reactions run where doses overlap, and are only analogues of those on a surface. The reaction was listed by rule, so the same pair may react faster in another way, and its molecules may never have been made. Each is taken as a monomer, though some, such as BH3 and many of Al's, dimerise. Formulas show which atoms are joined, and no multiple bonds.", "method": {"program": "PySCF 2.15.1, in Gaussian basis sets with density fitting. Elements beyond Kr have scalar-relativistic core potentials, and lighter ones no relativity.", "search": "The learned potential OrbMol-v2 searched each molecule's shapes, conformers and spins. It sought the path from random guesses with the bonds half made, and by drawing the free molecules together, and followed each saddle down on both sides. Isomers of one complex are taken to interconvert freely.", "structures": "The lowest few forms of each molecule and the lowest path's saddles were relaxed in ωB97X-D3(BJ), in def2-TZVP with def2-SVP on C and H. So were that path's intermediates, and the reactants' complex and the deepest one where the potential binds them by over 34 kJ/mol, in one whole spin. That functional also gave the harmonic vibrations (by finite differences), the dipoles, the Mayer bond orders and the Hirshfeld charges, whose free atoms are spherical, spin-restricted Hartree–Fock ones.", "energies": "Single points on those structures in def2-TZVPD, with no counterpoise correction. ωB97M-V is the main method, and each molecule has the spin that is lowest in it. Open shells are unrestricted, and so is a singlet saddle, pair's complex or molecule with a partly filled d shell, where ωB97X-D3(BJ) finds that lower. Those states were tested for stability only in that functional, from which the others start. The d⁰ molecules of Cr, Ru and Os were tested too, unless a doubt says otherwise, but are taken as open shells only where all four functionals prefer that by 8 kJ/mol or more, since exact exchange favours it. Other singlet molecules are restricted and untested. r²SCAN has no exact exchange, and usually puts barriers too low. Spin–orbit coupling is left out, but for the levels of free O, OH and halogen atoms, which are from separate first-order PBE0 runs in our DFT code.", "CCSD(T)": "On restricted Hartree–Fock orbitals with a frozen core, in def2-TZVPP, plus MP2's change on going to def2-QZVPP. It isn't extrapolated to a complete basis. Transition metals' outer s and p shells, and the d shells of Ga to Br and In to I, are correlated in these valence bases with no counterpoise correction, which overbinds their saddles and complexes (by up to 26 kJ/mol, or 39%, in a few tests in MP2).", "thermal_terms": "Ideal gases at 1 bar, of rigid rotors with unscaled harmonic vibrations, each in one conformer. The entropy of modes under about 100 cm⁻¹ is damped by Grimme's formula. All the methods share these terms.", "rates": "Transition-state theory from the free reactants over each saddle, with Eckart's tunnelling. That is in series with their meeting, as hard spheres 5 Å across, and with the products' parting, by detailed balance with such a meeting (or for a single product, with its falling apart at kT/h). They're forward rates, in the limit of high pressure, with any complex in a steady state. An error of 10 kJ/mol changes one eightfold at 300 °C. The shared entropies' error can be tenfold too, and isn't in the spread."}, "known_errors": ["Against measurements on small molecules, ωB97M-V missed three of our five marks. Its reaction enthalpies are off by 7 kJ/mol on average (8%) in 27 cases with no transition metal, which passed, and by 20 (24%) in 14 with one, which missed. Its 16 rates of abstraction are off threefold on average, which passed. Its 12 other rates are off twentyfold, and their changes between like cases by 106%, which missed. The worst are its only two of transition metals: Ti(NMe2)4 with NH3 is ten million times too slow, for no known reason, and Fe(CO)4 with H2, which changes spin, 20,000 times too fast. Its 20 activation energies are off by 7 kJ/mol (42%), which missed. In that order CCSD(T), which lacks that Ti case, is off by 6%, 16%, elevenfold, eightfold and 21%. Four more cases have no calculated rate. Nearly all the rates are of silanes and germanes, and none is of Mo, W, Ru, Rh or Ir, nor of an exchange between centres, a silylation, an addition to an oxo or a transfer of O.", "In 47 random cases with a rate, most of them small, a separate search from other random starts gave one over ten times higher in 1 (2%), by 300,000 times, and over ten times lower in 2.", "DFT refines only the potential's lowest saddle for a stage, unless that fails. "], "molecules": {"ZrCl4": {"spin": "singlet", "reacting_bonds": ["Zr–Cl 2.31 Å, order 1.12"], "charges_e": ["Zr +0.63"], "dipole_D": 0.01, "symmetry_number": 12}, "HCOOH": {"spin": "singlet", "reacting_bonds": ["H–O 0.97 Å, order 0.95"], "dipole_D": 1.52, "symmetry_number": 1}, "Zr(HCOO)Cl3": {"spin": "singlet", "reacting_bonds": ["Zr–O 2.17 Å, order 0.57; summed over that group's 2 donor atoms, 1.05"], "charges_e": ["Zr +0.67"], "dipole_D": 3.12, "symmetry_number": 1}, "HCl": {"spin": "singlet", "reacting_bonds": ["H–Cl 1.28 Å, order 0.99"], "dipole_D": 1.26, "symmetry_number": 1}}, "reaction_enthalpy_at_298_K_kJ_mol": {"ωB97M-V": -2.8, "PW6B95-D3(BJ)": 3.9, "PBE0-D3(BJ)": 7.3, "r²SCAN-D4": 1.2, "CCSD(T)": -6.7, "range": "14.0 kJ/mol, of values near zero", "signs": "differ"}, "of_which_zero_point_kJ_mol": -11.8, "reaction_entropy_at_298_K_J_mol_K": -7.8, "ωB97M-V_reaction_free_energy_at_1_bar_kJ_mol": {"100 °C": 0.3, "200 °C": 1.2, "300 °C": 2.0, "400 °C": 2.7}, "paths": [{"whole_spin": "singlet", "tries": 64, "path": "The lowest found. A lower one may exist.", "stages": [{"no_barrier": "On the potential the free products can fall together into the reactants' complex with no barrier. ωB97X-D3(BJ) single points at 21 places on that approach, from +36 to -98 kJ/mol over those molecules in their lowest spins, show none over 4 kJ/mol, though one between two of them wouldn't show, and that functional and basis tend to bind more than ωB97M-V does."}], "lowest_complexes_found": [{"what": "the reactants' complex", "enthalpy_over_the_free_reactants_at_298_K_kJ_mol": {"ωB97M-V": -74.2, "PW6B95-D3(BJ)": -68.2, "PBE0-D3(BJ)": -70.7, "r²SCAN-D4": -73.0, "range": "6.0 kJ/mol, 8% of their mean size", "signs": "agree"}, "entropy_at_298_K_J_mol_K": -151.3, "parting": ["Zr–Cl 2.41 Å, order 0.86", "H–O 0.99 Å, order 0.88"], "forming": ["Zr–O 2.29 Å, order 0.28", "H–Cl 2.11 Å, order 0.14"], "charge_on_the_first_reactants_atoms_e": -0.19}]}], "rates": {"no_saddle": "The methods enter only by the reaction's free energy, so their agreement says nothing of the rate's error.", "°C": [100, 200, 300, 400], "log10_rate_constant_cm3_per_molecule_and_s": {"ωB97M-V": [-9.8, -9.7, -9.7, -9.7], "PW6B95-D3(BJ)": [-10.4, -10.3, -10.2, -10.1], "PBE0-D3(BJ)": [-10.9, -10.6, -10.5, -10.3], "r²SCAN-D4": [-10.1, -10.0, -10.0, -9.9], "CCSD(T)": [-9.6, -9.6, -9.6, -9.6], "range": [1.3, 1.0, 0.9, 0.7]}, "ωB97M-V_log10_chance_per_collision": [-0.3, -0.4, -0.4, -0.4], "ωB97M-V_limited_at_300_°C_by": "the products' parting, so this is only a ceiling, and the need to line up can make the real rate far lower"}, "run_times": ["search over shapes, conformers and spins, with the learned potential OrbMol-v2, 4 runs (2 to 8 atoms): 10 to 28 s each on 4 vCPUs (AMD EPYC, Intel Xeon).", "ωB97X-D3(BJ) relaxations and vibrations, and single points in four functionals, in PySCF, 2 runs (5 to 8 atoms): 164 to 968 s each on 8 vCPUs (AMD EPYC).", "ωB97X-D3(BJ) relaxations and vibrations, and single points in four functionals, in PySCF, 2 runs (2 to 5 atoms): 8 to 63 s each on 4 vCPUs (AMD EPYC).", "search for a reaction's path, with the learned potential OrbMol-v2 (10 atoms): 325 s on 16 vCPUs (AMD EPYC).", "ωB97X-D3(BJ) single points along a path, in PySCF (10 atoms): 305 s on 8 vCPUs (AMD EPYC).", "ωB97X-D3(BJ) relaxation of a complex, its vibrations, and single points in four functionals, in PySCF (10 atoms): 1,080 s on 8 vCPUs (AMD EPYC).", "CCSD(T) in a triple-zeta basis, and MP2 in that and a quadruple-zeta one, in PySCF (5 atoms): 273 s on 8 vCPUs (AMD EPYC).", "CCSD(T) in a triple-zeta basis, and MP2 in that and a quadruple-zeta one, in PySCF, 2 runs (2 to 5 atoms): 4 to 26 s each on 4 vCPUs (AMD EPYC).", "CCSD(T) in a triple-zeta basis, and MP2 in that and a quadruple-zeta one, in PySCF (8 atoms): 966 s on 16 vCPUs (Intel Xeon)."]}